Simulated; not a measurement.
{"material": "I-42d AgInSe₂(110) on F-43m TiCoSb(110)", "family": "junctions of semiconductors and insulators", "design": {"substrate": "TiCoSb", "film": "AgInSe2", "fit": 1}, "method": "One abrupt interface between two stoichiometric slabs in vacuum, at 0 K, with the film strained to the substrate. Indices are on the axes of each space group's standard setting. Each crystal was relaxed beforehand in r²SCAN+rVV10 in VASP. The learned potential PET-MAD ranked its faces and endings, and with D3 chose the arrangement, and but for magnetic metals and some other magnets set the film's thinning and inner displacements and each slab's far face, which DFT holds as they are. r²SCAN+rVV10 in our DFT code (PAW, 480 eV, dipole correction) relaxed up to 6 Å on each side of the interface, and the same atoms of each slab alone, for up to three pairs of endings. The values are those of the pair with the highest work of separation less the cost of its two cuts, which is the potential's less what the bare slabs gain in DFT. Band edges are those of the unstrained bulk crystals in HSE06, plus any spin–orbit shift from r²SCAN in VASP, lined up by the atoms' potentials in each slab's middle, and followed to the interface along any field there.", "check_against_measurements": {"summary": "The valence offsets were compared with published measurements on 103 pairs, whatever face was measured, and the conduction offsets on 40, many of them derived from measured gaps. They were 0.91 and 0.93 eV off (root mean square). Half of the valence offsets were within 0.38 eV, but 19 missed by over 1 eV, and the worst by 3.9 eV. Sorted afterwards, those with a face that is said to be made neutral by a partly filled plane, or with a warning of a field, did no better than predicting no change, and those with a gap of over 6 eV were about 1.2 eV off. The work and the dipole are unchecked. About a fifth of the library was added after this comparison: most of its magnets, ordered alloys and semimetals, every crystal of over 24 atoms, and those with Pr, Nd or a noble gas.", "properties": {"valence offset": {"bar": "missed, with a mean error in a change of 0.92 eV, against a bar of 0.35 and 1.76 for predicting no change", "least_change_taken_as_resolved": "0.95 eV"}, "conduction offset": {"bar": "missed, with a mean error in a change of 0.70 eV, against a bar of 0.35 and 1.42 for predicting no change", "least_change_taken_as_resolved": "0.95 eV"}}}, "known_limit": "Our DFT code often warns that a k-mesh, which is shifted off Γ, lacks the crystal's symmetry. For 107 bulk crystals with that warning, the HSE06 gaps were within 0.1 eV of VASP's. Its effect on the slabs is untested.", "warnings": ["Nothing tests how far the two crystals would react in time, or whether this interface could be grown. Other faces, endings or oxygen contents can give very different values."], "caution": "Some of these results are doubtful; see the notes after them.", "substrate": {"formula": "TiCoSb", "space_group": "F-43m", "lattice_lengths_A": [5.84, 5.84, 5.84], "face": "(110)", "cells_in_the_ending": 1, "outer_planes_before_relaxing": "TiCoSb, TiCoSb at 2.1 Å", "on_the_relaxed_bare_face": "each element's outermost atom lies at a depth of 0.0 Å for Sb, 0.4 Å for Ti and 0.4 Å for Co", "hse06_gap_eV": 1.4, "r2scan_rvv10_gap_without_spin_orbit_coupling_eV": 1.21, "spin_orbit_coupling_included": true, "bare_ionisation_energy_eV": 4.84, "bare_electron_affinity_eV": 3.44}, "film": {"formula": "AgInSe2", "space_group": "I-42d", "lattice_lengths_A": [6.128, 6.128, 11.779], "face": "(110)", "cells_in_the_ending": 1, "outer_planes_before_relaxing": "AgInSe₂, AgInSe₂ at 2.2 Å", "on_the_relaxed_bare_face": "each element's outermost atom lies at a depth of 0.0 Å for Se, 1.2 Å for In and 1.3 Å for Ag", "note": "The lattice lengths are the unstrained crystal's, and the bare levels the strained film's.", "hse06_gap_eV": 0.88, "r2scan_rvv10_gap_without_spin_orbit_coupling_eV": 0.36, "spin_orbit_coupling_included": true, "bare_ionisation_energy_eV": 5.91, "bare_electron_affinity_eV": 5.02}, "fit": "1 cell of AgInSe₂(110) on 2 of TiCoSb(110), with [1-11] along [1-1-2], in 48.2 Å² and 110 atoms; the film is strained by −0.9% and −4.7% in the plane and +2.7% along its normal", "values": {"valence_offset_eV": -0.63, "conduction_offset_eV": -1.15, "work_of_separation_J_per_m2": 1.9, "shortest_distance_across_A": 2.35, "interface_dipole_eV": 0.43, "alignment": "staggered (type II), with the lower conduction edge in AgInSe₂ and the higher valence edge in TiCoSb"}, "standard_errors": {"valence_offset_eV": 0.2, "conduction_offset_eV": 0.2, "interface_dipole_eV": 0.2}, "definitions": {"valence_offset_eV": "The film's valence edge less the substrate's.", "conduction_offset_eV": "The film's conduction edge less the substrate's.", "work_of_separation_J_per_m2": "The energy to part the interface into two relaxed slabs, with the film still strained.", "shortest_distance_across_A": "The shortest distance between an atom of the substrate and one of the film.", "interface_dipole_eV": "How far joining raises the film's levels against the substrate's, from where a common vacuum level puts them.", "standard_errors": "Rough allowances for tied endings, a field in a slab, charge in r²SCAN's bands or a semimetal's gap on the k-mesh. They aren't statistical, and leave out the method's own error."}, "search": ["the learned potential PET-MAD, with D3's dispersion, relaxed 32 placings, and has a work of separation of 1.98 J/m² for this one", "TiCoSb ends, before relaxing and in one cell of its face, in TiCoSb, TiCoSb at 2.1 Å", "AgInSe₂ ends, before relaxing and in one cell of its face, in AgInSe₂, AgInSe₂ at 2.2 Å"], "other_endings": [], "bonding": "shortest distance across 2.35 Å (Se–Co, the film's atom first); contacts within 1.17 times their covalent radii and 0.7 Å of both atoms' shortest: Se–Co 4.1 per nm² at 2.35 Å, Ag–Sb 2.1 per nm² at 2.72 Å, Se–Ti 8.3 per nm² at 2.78–2.87 Å, In–Sb 2.1 per nm² at 2.80 Å, Ag–Ti 2.1 per nm² at 2.81 Å, In–Ti 2.1 per nm² at 2.88 Å", "structure": {"cell_A": [[4.129, 5.84, 0.0], [-4.129, 5.84, 0.0], [0.0, 0.0, 60.48]], "symbols": "Ti Co Sb Ti Co Sb Ti Co Sb Ti Co Sb Ti Co Sb Ti Co Sb Ti Co Sb Ti Co Sb Ti Co Sb Ti Co Sb Ti Co Sb Ti Co Sb Ti Co Sb Ti Co Sb Ti Co Sb Ti Co Sb Ti Co Sb Ti Co Sb Ti Co Sb Ti Co Sb Ti Co Sb Ti Co Sb Se Ag In Se Se Ag In Se Se Ag In Se Se Ag In Se Se Ag In Se Se Ag In Se Se Ag In Se Se Ag In Se Se Ag In Se Se Ag In Se Se Ag In Se", "substrate_atoms": 66, "positions_from_the_learned_potential_A": [[-0.0, 11.59, 7.72], [2.06, 4.3, 7.75], [-0.0, 2.81, 7.4], [-2.06, 8.76, 9.56], [-0.0, 1.41, 9.63], [-2.07, 5.84, 9.68], [0.0, 11.67, 11.71], [2.06, 4.37, 11.72], [-0.0, 2.91, 11.67], [2.06, 2.92, 13.75], [0.0, 1.46, 13.75], [-2.06, 5.84, 13.75], [0.0, 0.0, 15.81], [2.06, 4.38, 15.81], [0.0, 2.92, 15.81], [-2.06, 8.76, 17.87], [0.0, 1.46, 17.87], [-2.06, 5.84, 17.87], [0.0, 0.0, 19.94], [2.06, 4.38, 19.94], [-0.0, 2.92, 19.94], [2.06, 2.92, 22.0], [0.0, 1.46, 22.0], [-2.06, 5.84, 22.0], [-4.12, 5.83, 24.04], [2.06, 4.37, 24.03], [-0.0, 2.92, 24.06], [2.03, 2.92, 26.11], [-0.01, 1.45, 26.12], [-2.08, 5.86, 26.08], [4.11, 5.84, 28.17], [2.06, 4.41, 28.04], [0.01, 2.89, 28.23], [-0.0, 5.75, 7.72], [-2.07, 4.3, 7.75], [-0.0, 8.65, 7.4], [-2.06, 2.92, 9.56], [-0.0, 7.25, 9.63], [2.06, 5.84, 9.68], [0.0, 5.83, 11.71], [-2.07, 4.37, 11.72], [-0.0, 8.75, 11.67], [-2.06, 2.92, 13.75], [0.0, 7.3, 13.75], [2.06, 5.84, 13.75], [-0.0, 5.84, 15.81], [-2.06, 4.38, 15.81], [0.0, 8.76, 15.81], [2.06, 8.76, 17.87], [0.0, 7.3, 17.87], [2.06, 5.84, 17.87], [-0.0, 5.84, 19.94], [-2.06, 4.38, 19.94], [-0.0, 8.76, 19.94], [2.06, 8.76, 22.0], [0.0, 7.3, 22.0], [2.06, 5.84, 22.0], [0.0, 5.83, 24.05], [-2.07, 4.38, 24.05], [-0.0, 8.75, 24.07], [-2.03, 2.93, 26.12], [0.0, 7.28, 26.13], [2.08, 5.86, 26.06], [0.02, 5.76, 28.11], [-2.06, 4.44, 28.11], [-0.0, 8.8, 28.1], [2.27, 5.69, 53.08], [0.4, 6.87, 51.81], [0.11, 0.85, 51.94], [-1.81, 5.55, 52.52], [0.41, 2.8, 50.31], [2.28, 4.76, 50.64], [-1.74, 4.22, 50.31], [0.14, 8.8, 50.16], [-1.84, 5.68, 48.15], [0.2, 1.45, 48.07], [0.2, 7.25, 48.09], [2.26, 5.69, 48.13], [0.23, 8.64, 45.92], [-1.84, 4.41, 45.89], [2.29, 4.34, 45.89], [0.22, 2.81, 45.85], [2.29, 5.73, 43.7], [0.22, 7.32, 43.66], [0.23, 1.42, 43.66], [-1.84, 5.72, 43.63], [0.23, 2.8, 41.47], [2.28, 4.41, 41.44], [-1.84, 4.34, 41.44], [0.22, 8.65, 41.4], [-1.84, 5.73, 39.25], [0.22, 1.48, 39.21], [0.23, 7.26, 39.21], [2.29, 5.72, 39.18], [0.23, 8.64, 37.02], [-1.84, 4.41, 36.99], [2.29, 4.34, 36.99], [0.22, 2.81, 36.95], [2.23, 5.63, 34.72], [0.01, 6.88, 35.18], [0.1, 1.42, 34.8], [-2.09, 5.57, 34.61], [0.23, 2.91, 32.66], [2.5, 4.37, 32.39], [-2.03, 4.17, 32.44], [0.15, 8.33, 32.8], [-2.07, 5.56, 30.16], [0.01, 1.49, 30.57], [0.12, 7.33, 30.49], [2.15, 5.52, 30.1]], "relaxed_positions_A": [[-0.0, 11.59, 7.72], [2.06, 4.3, 7.75], [-0.0, 2.81, 7.4], [-2.06, 8.76, 9.56], [-0.0, 1.41, 9.63], [-2.07, 5.84, 9.68], [0.0, 11.67, 11.71], [2.06, 4.37, 11.72], [-0.0, 2.91, 11.67], [2.06, 2.92, 13.75], [0.0, 1.46, 13.75], [-2.06, 5.84, 13.75], [0.0, 0.0, 15.81], [2.06, 4.38, 15.81], [0.0, 2.92, 15.81], [-2.06, 8.76, 17.87], [0.0, 1.46, 17.87], [-2.06, 5.84, 17.87], [0.0, 0.0, 19.94], [2.06, 4.38, 19.94], [0.0, 2.92, 19.94], [2.06, 2.92, 22.0], [0.0, 1.46, 22.0], [-2.06, 5.84, 22.0], [-4.13, 5.83, 24.05], [2.06, 4.37, 24.05], [-0.0, 2.91, 24.07], [2.04, 2.92, 26.14], [-0.0, 1.44, 26.14], [-2.07, 5.85, 26.11], [4.1, 5.84, 28.22], [2.05, 4.39, 28.05], [0.0, 2.89, 28.24], [-0.0, 5.75, 7.72], [-2.07, 4.3, 7.75], [-0.0, 8.65, 7.4], [-2.06, 2.92, 9.56], [-0.0, 7.25, 9.63], [2.06, 5.84, 9.68], [0.0, 5.83, 11.71], [-2.07, 4.37, 11.72], [-0.0, 8.75, 11.67], [-2.06, 2.92, 13.75], [0.0, 7.3, 13.75], [2.06, 5.84, 13.75], [0.0, 5.84, 15.81], [-2.06, 4.38, 15.81], [0.0, 8.76, 15.81], [2.06, 8.76, 17.87], [0.0, 7.3, 17.87], [2.06, 5.84, 17.87], [0.0, 5.84, 19.94], [-2.06, 4.38, 19.94], [0.0, 8.76, 19.94], [2.06, 8.76, 22.0], [0.0, 7.3, 22.0], [2.06, 5.84, 22.0], [-0.0, 5.83, 24.06], [-2.06, 4.38, 24.06], [0.0, 8.75, 24.08], [-2.04, 2.93, 26.15], [0.0, 7.27, 26.15], [2.07, 5.85, 26.08], [0.02, 5.75, 28.18], [-2.06, 4.42, 28.12], [-0.0, 8.8, 28.13], [2.27, 5.68, 53.16], [0.4, 6.86, 51.89], [0.11, 0.84, 52.02], [-1.81, 5.54, 52.6], [0.41, 2.79, 50.39], [2.28, 4.75, 50.72], [-1.73, 4.21, 50.39], [0.14, 8.79, 50.24], [-1.84, 5.67, 48.23], [0.21, 1.44, 48.15], [0.2, 7.24, 48.17], [2.26, 5.68, 48.21], [0.23, 8.63, 46.0], [-1.84, 4.4, 45.97], [2.29, 4.33, 45.97], [0.22, 2.8, 45.93], [2.29, 5.72, 43.78], [0.22, 7.31, 43.74], [0.23, 1.41, 43.74], [-1.84, 5.71, 43.71], [0.23, 2.79, 41.55], [2.29, 4.4, 41.52], [-1.84, 4.33, 41.52], [0.22, 8.64, 41.48], [-1.84, 5.72, 39.33], [0.22, 1.47, 39.29], [0.23, 7.25, 39.29], [2.29, 5.71, 39.26], [0.23, 8.63, 37.1], [-1.84, 4.4, 37.07], [2.29, 4.33, 37.07], [0.22, 2.8, 37.03], [2.24, 5.65, 34.83], [0.04, 7.02, 35.11], [0.13, 1.42, 34.84], [-2.04, 5.58, 34.71], [0.24, 2.88, 32.7], [2.42, 4.44, 32.47], [-1.96, 4.25, 32.45], [0.16, 8.46, 32.82], [-2.04, 5.6, 30.15], [-0.07, 1.51, 30.59], [0.15, 7.38, 30.54], [2.1, 5.51, 30.12]], "largest_force_eV_per_A": 0.026}, "notes_on_the_results": {"warnings": ["Alone, the slab of TiCoSb has states deep in its gap, as a face that isn't fully reconstructed does. Its bare levels, the dipole and the work may therefore be far from a real surface's, and so may the line-up where the crystals hardly bond.", "In r²SCAN's narrower gaps the two crystals' bands overlap, so charge that passes between them may make the offsets too small."]}, "run_times": ["structure search with the learned potential PET-MAD and D3 (110 atoms): 245 s on 16 vCPUs (AMD EPYC).", "r²SCAN+rVV10 potentials and edges of a bulk crystal in our DFT code, 2 runs (3 to 8 atoms): 7 to 10 s each on 16 vCPUs (AMD EPYC, Intel Xeon).", "HSE06 band edges of a bulk crystal in our DFT code, 2 runs (3 to 8 atoms): 9 to 14 s each on 16 vCPUs (AMD EPYC).", "r²SCAN+rVV10 relaxation of a slab in our DFT code, 3 runs (44 to 110 atoms): 101 to 3,406 s each on 16 vCPUs (AMD EPYC, Intel Xeon).", "r²SCAN+rVV10 single point of a slab in our DFT code, 3 runs (44 to 110 atoms): 45 to 385 s each on 16 vCPUs (AMD EPYC, Intel Xeon)."]}